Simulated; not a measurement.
{"property": "nucleation of a metal on a surface: a small cluster, flat against heaped", "metal": "Zn", "atoms": 5, "substrate": "monolayer 1T-HfS₂", "series": ["Zn clusters on monolayer 1T-HfS₂, by the number of atoms", "Clusters of 5 atoms on monolayer 1T-HfS₂, by the metal", "Clusters of 5 Zn atoms, by the substrate"], "slab": "It's one free-standing layer. Its cell has 48 atoms.", "method": "Plane-wave PAW DFT, with a dipole correction, a 2×2 k-mesh and 0.03 eV of Gaussian smearing, from which the energies are extrapolated to none. r²SCAN+rVV10 (cutoff 450 eV) chose the structures. PBEsol (420 eV) and rev-vdW-DF2 (420 eV) relaxed those again wherever they give a value, with no wider search. Each of these has its own lattice constant. In the DFT code each final energy had a search for lower electronic states with collinear spins, which doesn't try every magnetic order. There is no spin–orbit, zero-point or thermal term, and no vibrations were calculated. The free atom is in each method's lowest state, which needn't be the real atom's.", "search": "The learned potentials PET-MAD-S v1.6.0 and PET-OMat-S v1.0.0 (with D3) and a third one relaxed 530 random, grown and altered starts, and any that split or came within 4.3 Å of its periodic image was dropped. r²SCAN+rVV10 at 450 eV on a 1×1 k-mesh shifted off Γ began to relax 21 of their low structures, and went on with 8, of which 4 had the full settings. A potential also chose some of the relaxations' steps, but every structure here ends on DFT's own forces (at most 0.06 eV/Å, or 0.08 in the other relaxed methods).", "definitions": "A cluster is heaped if an atom sits on top of others, or stands over 1.2 Å above one and clearly further from the slab, so an upright one counts. Any other is called flat, and can be tilted, puckered or even three-dimensional. Either may be a saddle. One under which a bond of the slab has parted counts apart, as reacted. Reactions, alloying and defects weren't searched for. But for their difference, the energies are of the lower of flat and heaped, and a positive binding is a gain.", "known_errors": "This method missed our own marks against measurements. In r²SCAN+rVV10, dimers' binding on metals had a median error of 47% (0.09 eV; always guessing the measured median gives 34%), too strong in 6 of 14, with the right sign in 10 of 11 changes over 0.1 eV. Lone atoms' binding, nearly all on metals, had a median error of 26% (0.53 eV; always guessing the measured median gives 15%), too strong in 21 of 26, with the right sign in 48 of 62 changes over 0.1 eV. Whether the flat cluster of six is the lower gave the observed wetting in 50 of 59 pairs, and wrongly said 'wets' in 9 and 'does not wet' in 0, while guessing that metals alone are wetted gets 50. No nitride, silica or passivated face was among these. A search of twice the effort from another seed, on 25 random pairs of this sort, ended over 0.1 eV lower for 8 of 129 structures and as much higher for 1 (by at most 1.2 eV, or 11% of that one's binding against free atoms). It found 6 forms that the first hadn't, and missed 3. With a denser mesh (and a metal one layer thicker) or a wider sheet, the binding per atom of 12 clusters of four against free atoms moved by at most 0.09 eV (2%). Heaped less flat moved by at most 0.11 eV (10% of its mean size), but for one case whose new search missed the lowest heap, by 2.0 eV.", "doubts": ["Some of these results are doubtful; see the notes after them."], "energies_eV": {"heaped less flat, for the whole cluster (positive if flat is lower)": {"r²SCAN+rVV10": 0.3, "PBEsol": 0.26, "rev-vdW-DF2": 0.38}, "binding per atom, against lone adatoms": {"r²SCAN+rVV10": 0.6, "PBEsol": 0.57, "rev-vdW-DF2": 0.34}, "binding of the last atom, against a lone adatom": {"r²SCAN+rVV10": 0.66, "PBEsol": 0.59, "rev-vdW-DF2": 0.44}, "energy per atom over the bulk metal": {"r²SCAN+rVV10": 0.9, "PBEsol": 0.78, "rev-vdW-DF2": 0.6}, "binding per atom, against free atoms": {"r²SCAN+rVV10": 0.79, "PBEsol": 0.8, "rev-vdW-DF2": 0.5}, "binding against two clusters, of 3 and 2 atoms": {"r²SCAN+rVV10": 0.96, "PBEsol": 0.61, "rev-vdW-DF2": 0.77}}, "agreement_on_the_sign": {"heaped less flat, for the whole cluster (positive if flat is lower)": "all 3 methods agree", "binding per atom, against lone adatoms": "all 3 methods agree"}, "structures_in_r²SCAN+rVV10": {"surface_cell_ang": [[14.53, 0.0], [7.27, 12.59]], "flat": {"shape": "planar", "raised_atoms": 0, "distances_between_neighbours_ang": [2.41, 2.41, 2.41, 2.42], "each_atom's_nearest_in_the_slab_ang": ["S 2.58", "S 2.73", "S 2.44", "S 2.44", "S 2.75"], "heights_over_the_clean_slab's_highest_atom_but_H_ang": [2.34, 2.37, 1.95, 1.85, 2.38], "largest_move_of_a_slab_atom_but_H_ang": 0.15, "bader_charge_e": 1.44, "atoms'_Hirshfeld_moments_muB": [0.0, 0.0, 0.0, 0.0, 0.0], "moment_of_the_cell_muB": 0.0, "work_function_eV": 4.34, "binding_within_the_cluster_lifted_off_and_frozen_eV": 0.06, "binding_of_that_frozen_cluster_to_the_slab_eV": 3.87, "distance_to_its_periodic_image_ang": 7.8, "atoms_from_its_middle_ang": ["Zn 0.37 0.01 0.16", "Zn 0.24 -2.39 0.19", "Zn -0.35 -4.69 -0.23", "Zn -0.50 4.66 -0.33", "Zn 0.24 2.42 0.21"], "nearest_slab_atoms_ang": ["S -0.47 -6.18 -2.16", "S -0.47 6.32 -2.11", "S -0.46 0.09 -2.28", "S 1.32 -3.03 -2.24", "S 1.32 3.18 -2.20", "S -2.24 3.21 -2.18", "S -2.23 -3.06 -2.19"]}, "heaped": {"shape": "three-dimensional", "raised_atoms": 2, "distances_between_neighbours_ang": [2.33, 2.35, 2.36, 2.69, 2.73, 3.34], "each_atom's_nearest_in_the_slab_ang": ["S 3.57", "S 2.67, S 2.98", "S 2.44, S 2.47", "S 2.44, S 2.50", "S 3.53"], "heights_over_the_clean_slab's_highest_atom_but_H_ang": [3.34, 2.18, 1.65, 1.68, 3.28], "largest_move_of_a_slab_atom_but_H_ang": 0.17, "bader_charge_e": 1.37, "atoms'_Hirshfeld_moments_muB": [0.0, 0.0, 0.0, 0.0, 0.0], "moment_of_the_cell_muB": 0.0, "work_function_eV": 4.38, "binding_within_the_cluster_lifted_off_and_frozen_eV": 0.4, "binding_of_that_frozen_cluster_to_the_slab_eV": 3.23, "distance_to_its_periodic_image_ang": 10.0, "atoms_from_its_middle_ang": ["Zn -0.71 -1.06 0.91", "Zn -0.94 1.36 -0.25", "Zn 2.66 1.17 -0.78", "Zn -2.27 -1.66 -0.74", "Zn 1.26 0.19 0.85"], "nearest_slab_atoms_ang": ["S 2.00 2.80 -2.46", "S -3.44 -0.35 -2.43", "S 3.79 -0.27 -2.44", "S -1.66 -3.41 -2.42", "S -1.60 2.78 -2.41", "S 0.15 -0.31 -2.46", "Hf -1.64 -1.36 -4.03"]}}, "lone_adatom": {"binding_against_the_free_atom_eV": {"r²SCAN+rVV10": 0.18, "PBEsol": 0.23, "rev-vdW-DF2": 0.16}, "in_r²SCAN+rVV10": {"each_atom's_nearest_in_the_slab_ang": ["S 3.27"], "heights_over_the_clean_slab's_highest_atom_but_H_ang": [2.53], "largest_move_of_a_slab_atom_but_H_ang": 0.03, "bader_charge_e": 0.11, "atoms'_Hirshfeld_moments_muB": [0.0], "moment_of_the_cell_muB": 0.0, "highest_filled_and_lowest_empty_level_on_the_mesh_from_the_vacuum_eV": [-5.91, -5.09]}}, "free_atom's_unpaired_electrons": {"r²SCAN+rVV10": 0.0, "PBEsol": 0.0, "rev-vdW-DF2": 0.0, "HSE06+D3(BJ)": 0.0}, "bulk_metal_cohesive_energy_eV": {"r²SCAN+rVV10": 1.69, "PBEsol": 1.58, "rev-vdW-DF2": 1.1}, "clean_slab_in_r²SCAN+rVV10": {"band_edges_from_the_vacuum_on_a_3x3_mesh_through_Gamma_eV": [-6.71, -5.08]}, "other_runs": "Those of the lone adatom, the clean slab and the other references are in this pair's record of two atoms, and each smaller cluster's in its own.", "notes_on_the_results": {"doubts": ["The program questioned the state or energy of the flat cluster of 4 in HSE06+D3(BJ) (excitonic_instability) and the heaped cluster of 4 in HSE06+D3(BJ) (excitonic_instability)."]}, "run_times": ["relaxations with a learned potential, and not DFT, 5 runs (53 atoms): 1 to 16 s each on one shared H100.", "search for a cluster's structures on the learned potential PET-MAD-S v1.6.0 (53 atoms): 272 s on 8 vCPUs (AMD EPYC).", "search for a cluster's structures on the learned potential PET-OMat-S v1.0.0 (53 atoms): 317 s on 8 vCPUs (AMD EPYC).", "r²SCAN+rVV10 points of a first look at a cluster, in the DFT code, 9 runs (53 atoms): 11 to 14 s each on one H100.", "r²SCAN+rVV10 points of a first look at a cluster (first steps chosen on PET-MAD-S v1.6.0, corrected to them), in the DFT code, 9 runs (53 atoms): 18 to 28 s each on one H100.", "r²SCAN+rVV10 points of a first look at a cluster (first steps chosen on PET-OMat-S v1.0.0, corrected to them), in the DFT code, 3 runs (53 atoms): 16 to 24 s each on one H100.", "r²SCAN+rVV10 points that relax a cluster, in the DFT code, 4 runs (53 atoms): 9 to 10 s each on one H100.", "r²SCAN+rVV10 points that relax a cluster (first steps chosen on PET-OMat-S v1.0.0, corrected to them), in the DFT code (53 atoms): 13 s on one H100.", "r²SCAN+rVV10 points that relax a cluster, with the search for lower states, in the DFT code, 3 runs (53 atoms): 26 to 32 s each on one H100.", "r²SCAN+rVV10 points that relax a cluster, with the search for lower states (first steps chosen on PET-OMat-S v1.0.0, corrected to them), in the DFT code (53 atoms): 33 s on one H100.", "PBEsol points that relax a cluster, with the search for lower states, in the DFT code, 2 runs (53 atoms): 16 s each on one H100.", "rev-vdW-DF2 points that relax a cluster, with the search for lower states, in the DFT code, 2 runs (53 atoms): 19 to 20 s each on one H100.", "r²SCAN+rVV10 single points of a cluster lifted off its slab, with the search for lower states, in the DFT code, 2 runs (5 atoms): 12 s each on one H100."]}